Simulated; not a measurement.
{"reaction": "IrCl(CO)2 + NH3 → IrH(NH2)Cl(CO)2", "what": "Oxidative addition in the gas: the metal inserts into the N–H bond of NH3.", "about": "One reaction of two uncharged molecules in the gas. The first is a precursor for atomic layer or chemical vapour deposition, a fragment of one or the product of its earlier exchanges, and the other a co-reactant, etchant, by-product or radical that it may meet. Such reactions run where doses overlap, and are only analogues of those on a surface. The reaction was listed by rule, so the same pair may react faster in another way, and its molecules may never have been made. Each is taken as a monomer, though some, such as BH3 and many of Al's, dimerise. Formulas show which atoms are joined, and no multiple bonds.", "method": {"program": "PySCF 2.15.1, in Gaussian basis sets with density fitting. Elements beyond Kr have scalar-relativistic core potentials, and lighter ones no relativity.", "search": "The learned potential OrbMol-v2 searched each molecule's shapes, conformers and spins. It sought the path from random guesses with the bonds half made, and by drawing the free molecules together, and followed each saddle down on both sides. Isomers of one complex are taken to interconvert freely.", "structures": "The lowest few forms of each molecule and the lowest path's saddles were relaxed in ωB97X-D3(BJ), in def2-TZVP with def2-SVP on C and H. So were that path's intermediates, and the reactants' complex and the deepest one where the potential binds them by over 34 kJ/mol, in one whole spin. That functional also gave the harmonic vibrations (by finite differences), the dipoles, the Mayer bond orders and the Hirshfeld charges, whose free atoms are spherical, spin-restricted Hartree–Fock ones.", "energies": "Single points on those structures in def2-TZVPD, with no counterpoise correction. ωB97M-V is the main method, and each molecule has the spin that is lowest in it. Open shells are unrestricted, and so is a singlet saddle, pair's complex or molecule with a partly filled d shell, where ωB97X-D3(BJ) finds that lower. Those states were tested for stability only in that functional, from which the others start. The d⁰ molecules of Cr, Ru and Os were tested too, unless a doubt says otherwise, but are taken as open shells only where all four functionals prefer that by 8 kJ/mol or more, since exact exchange favours it. Other singlet molecules are restricted and untested. r²SCAN has no exact exchange, and usually puts barriers too low. Spin–orbit coupling is left out, but for the levels of free O, OH and halogen atoms, which are from separate first-order PBE0 runs in our DFT code.", "CCSD(T)": "On restricted Hartree–Fock orbitals with a frozen core, in def2-TZVPP, plus MP2's change on going to def2-QZVPP. It isn't extrapolated to a complete basis. Transition metals' outer s and p shells, and the d shells of Ga to Br and In to I, are correlated in these valence bases with no counterpoise correction, which overbinds their saddles and complexes (by up to 26 kJ/mol, or 39%, in a few tests in MP2).", "thermal_terms": "Ideal gases at 1 bar, of rigid rotors with unscaled harmonic vibrations, each in one conformer. The entropy of modes under about 100 cm⁻¹ is damped by Grimme's formula. All the methods share these terms.", "rates": "Transition-state theory from the free reactants over each saddle, with Eckart's tunnelling. That is in series with their meeting, as hard spheres 5 Å across, and with the products' parting, by detailed balance with such a meeting (or for a single product, with its falling apart at kT/h). They're forward rates, in the limit of high pressure, with any complex in a steady state. An error of 10 kJ/mol changes one eightfold at 300 °C. The shared entropies' error can be tenfold too, and isn't in the spread."}, "known_errors": ["Against measurements on small molecules, ωB97M-V missed three of our five marks. Its reaction enthalpies are off by 7 kJ/mol on average (8%) in 27 cases with no transition metal, which passed, and by 20 (24%) in 14 with one, which missed. Its 16 rates of abstraction are off threefold on average, which passed. Its 12 other rates are off twentyfold, and their changes between like cases by 106%, which missed. The worst are its only two of transition metals: Ti(NMe2)4 with NH3 is ten million times too slow, for no known reason, and Fe(CO)4 with H2, which changes spin, 20,000 times too fast. Its 20 activation energies are off by 7 kJ/mol (42%), which missed. In that order CCSD(T), which lacks that Ti case, is off by 6%, 16%, elevenfold, eightfold and 21%. Four more cases have no calculated rate. Nearly all the rates are of silanes and germanes, and none is of Mo, W, Ru, Rh or Ir, nor of an exchange between centres, a silylation, an addition to an oxo or a transfer of O.", "In 47 random cases with a rate, most of them small, a separate search from other random starts gave one over ten times higher in 1 (2%), by 300,000 times, and over ten times lower in 2.", "DFT refines only the potential's lowest saddle for a stage, unless that fails. "], "molecules": {"IrCl(CO)2": {"spin": "singlet", "charges_e": ["Ir +0.11"], "dipole_D": 1.59, "symmetry_number": 2}, "NH3": {"spin": "singlet", "reacting_bonds": ["N–H 1.01 Å, order 1.00"], "charges_e": ["N -0.33"], "dipole_D": 1.7, "symmetry_number": 3}, "IrH(NH2)Cl(CO)2": {"spin": "singlet", "reacting_bonds": ["Ir–N 1.93 Å, order 1.03", "Ir–H 1.56 Å, order 0.89"], "charges_e": ["Ir +0.20"], "dipole_D": 3.78, "symmetry_number": 1}}, "the_parted_bond_in_the_product": "N–H 3.03 Å, order 0.06", "reaction_enthalpy_at_298_K_kJ_mol": {"ωB97M-V": -51.2, "PW6B95-D3(BJ)": -37.4, "PBE0-D3(BJ)": -46.3, "r²SCAN-D4": -56.0, "CCSD(T)": -47.4, "range": "18.6 kJ/mol, 39% of their mean size", "signs": "agree"}, "of_which_zero_point_kJ_mol": 4.2, "reaction_entropy_at_298_K_J_mol_K": -153.3, "ωB97M-V_reaction_free_energy_at_1_bar_kJ_mol": {"100 °C": 6.0, "200 °C": 21.0, "300 °C": 35.8, "400 °C": 50.3}, "paths": [{"whole_spin": "singlet", "tries": 256, "path": "The lowest found. A lower one may exist.", "stages": [{"saddle_between": "the reactants' complex and the product, by descents in DFT", "imaginary_mode_cm-1": "1044i", "enthalpy_over_the_free_reactants_at_298_K_kJ_mol": {"ωB97M-V": 11.6, "PW6B95-D3(BJ)": 17.8, "PBE0-D3(BJ)": 8.4, "r²SCAN-D4": -2.8, "CCSD(T)": 10.2, "range": "20.6 kJ/mol, 203% of their mean size", "signs": "differ"}, "of_which_zero_point_kJ_mol": -1.7, "entropy_at_298_K_J_mol_K": -154.9, "parting": ["N–H 1.66 Å, order 0.31"], "forming": ["Ir–N 2.00 Å, order 0.77", "Ir–H 1.60 Å, order 0.71"], "charge_on_the_first_reactants_atoms_e": -0.03, "structure_Å": "Ir 0.00 0.00 0.00; C -0.45 -0.05 1.85; O -0.65 -0.11 2.97; C -0.20 1.86 -0.11; O -0.34 2.99 -0.20; Cl 0.09 -2.32 0.03; N 0.77 -0.13 -1.85; H 1.09 -1.05 -2.14; H 1.17 0.62 -2.38; H 1.54 0.15 -0.41"}], "lowest_complexes_found": [{"what": "the reactants' complex", "enthalpy_over_the_free_reactants_at_298_K_kJ_mol": {"ωB97M-V": -164.8, "PW6B95-D3(BJ)": -155.5, "PBE0-D3(BJ)": -161.4, "r²SCAN-D4": -156.6, "range": "9.3 kJ/mol, 6% of their mean size", "signs": "agree"}, "entropy_at_298_K_J_mol_K": -149.0, "parting": ["N–H 1.02 Å, order 0.95"], "forming": ["Ir–N 2.14 Å, order 0.48", "Ir–H 2.59 Å, order 0.00"], "charge_on_the_first_reactants_atoms_e": -0.3}]}], "rates": {"°C": [100, 200, 300, 400], "log10_rate_constant_cm3_per_molecule_and_s": {"ωB97M-V": [-15.8, -15.3, -15.0, -14.7], "PW6B95-D3(BJ)": [-16.7, -16.0, -15.5, -15.2], "PBE0-D3(BJ)": [-15.4, -15.0, -14.7, -14.4], "r²SCAN-D4": [-14.0, -13.9, -13.8, -13.6], "CCSD(T)": [-15.6, -15.2, -14.9, -14.6], "range": [2.7, 2.1, 1.7, 1.6]}, "ωB97M-V_log10_chance_per_collision": [-6.5, -6.1, -5.8, -5.6], "ωB97M-V_limited_at_300_°C_by": "a saddle", "ωB97M-V_tunnelling_factor_at_the_highest_saddle": [2.0, 1.5, 1.4, 1.2]}, "doubts": ["A single product has to lose its energy in collisions, so at a reactor's low pressure the rate can be far lower, or the product may fall apart in another way.", "Some of these results are doubtful; see the notes after them."], "notes_on_the_results": {"doubts": ["At 100 °C and 1 bar a complex's free energy in ωB97M-V is 109 kJ/mol under both the free reactants' and the products'. So once collisions have cooled it the pair can be held there, and the products may come far more slowly than this rate, which counts only free reactants."]}, "run_times": ["search over shapes, conformers and spins, with the learned potential OrbMol-v2, 3 runs (4 to 10 atoms): 12 to 54 s each on 4 vCPUs (AMD EPYC).", "ωB97X-D3(BJ) relaxations and vibrations, and single points in four functionals, in PySCF (6 atoms): 1,696 s on 16 vCPUs (AMD EPYC).", "ωB97X-D3(BJ) relaxations and vibrations, and single points in four functionals, in PySCF (4 atoms): 16 s on 4 vCPUs (AMD EPYC).", "ωB97X-D3(BJ) relaxations and vibrations, and single points in four functionals, in PySCF (10 atoms): 559 s on 8 vCPUs (AMD EPYC).", "search for a reaction's path, with the learned potential OrbMol-v2, 3 runs (10 atoms): 161 to 231 s each on 16 vCPUs (AMD EPYC, Intel Xeon).", "ωB97X-D3(BJ) saddle search and vibrations, and single points in four functionals, in PySCF (10 atoms): 1,002 s on 8 vCPUs (AMD EPYC).", "ωB97X-D3(BJ) relaxation of a complex, its vibrations, and single points in four functionals, in PySCF (10 atoms): 507 s on 8 vCPUs (AMD EPYC).", "CCSD(T) in a triple-zeta basis, and MP2 in that and a quadruple-zeta one, in PySCF, 2 runs (10 atoms): 897 to 1,900 s each on 16 vCPUs (AMD EPYC).", "CCSD(T) in a triple-zeta basis, and MP2 in that and a quadruple-zeta one, in PySCF (6 atoms): 553 s on 8 vCPUs (AMD EPYC).", "CCSD(T) in a triple-zeta basis, and MP2 in that and a quadruple-zeta one, in PySCF (4 atoms): 8 s on 4 vCPUs (AMD EPYC)."]}